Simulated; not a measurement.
{"formula": "Ba3Tm2ReO9", "space_group": "P-3m1", "property": "magnetic ground state among collinear orders", "method": {"name": "r²SCAN", "program": "our DFT code", "known_error": "On oxides and halides that come out as metals without a U in our tests, it told rightly whether a magnet has a net moment or is an antiferromagnet in 25 of 44, and gave moments to 32 of 38 that have no magnetic order. Its competing phases and elements may have used any of our builds. Put on one zero, their energies agreed within 0.13 meV per atom in nine of ten, but about one magnetic run in fifty ended in another state."}, "notes": ["The moments are spins alone, and a site's is that within a sphere whose radius is about 0.4 of its atom's shortest bond. That holds only a third to three quarters of a 4d or 5d ion's spin.", "The values with spin–orbit coupling rest on a further run, with no atom moved and the spins started along c. All the others leave it out. That run, and the one without it on the same k-points, are VASP's in r²SCAN, since our DFT code can't add it with our PAW files that hold 4f electrons in the core. VASP's hold them there too.", "The polarisation is averaged over about 0.1 eV.", "Tm is calculated as trivalent, with its 4f electrons held in the core, so their moment and levels are left out. Its PAW file is pslibrary's, regenerated with an added f projector that was set by agreement with VASP.", "Without a U, r²SCAN can turn an insulating oxide or halide with moments into a metal.", "The ground state's values with spin–orbit coupling are our DFT code's without it, plus the changes that VASP finds in r²SCAN, since our DFT code can't add it with our PAW files that hold 4f electrons in the core.", "The magnetic orders were compared without spin–orbit coupling, which is strong on Re, and can change which is lowest.", "r²SCAN can give a metal moments that are too large, or that the real one lacks, and can choose the wrong order."], "caution": "Some of these results are doubtful; see the notes after them.", "values": {"magnetic_order_without_4f_moments": "ferromagnetic", "kind_of_order_is_decided_in_this_method": false, "net_moment_without_4f_moments_μB_per_formula_unit": 1.0, "magnetisation_without_4f_moments_T": 0.052, "site_moments_without_4f_moments_μB": {"Re": 0.44}, "spin_polarisation_at_fermi_level_percent_without_4f_moments": 100, "whole_band_gap_of_the_insulating_spin_eV": 2.29, "with_spin_orbit": {"sizes_of_spin_moments_without_4f_moments_μB": {"Re": 0.35}, "net_spin_moment_without_4f_moments_μB_per_formula_unit": 0.77}, "without_it_on_the_same_k_points": {"sizes_of_spin_moments_without_4f_moments_μB": {"Re": 0.44}, "net_spin_moment_without_4f_moments_μB_per_formula_unit": 1.0}, "list_of_orders": [{"order": "spins opposed in none of the Re–Re pairs at 5.97 Å and all at 7.27 Å", "energy_meV_per_magnetic_atom": -0.1}, {"order": "parallel spins", "energy_meV_per_magnetic_atom": 0}, {"order": "spins opposed in 2/3 of the Re–Re pairs at 5.97 Å and all at 7.27 Å", "energy_meV_per_magnetic_atom": 13.8}, {"order": "spins opposed in 2/3 of the Re–Re pairs at 5.97 Å and half at 7.27 Å", "energy_meV_per_magnetic_atom": 14.2}]}, "structure": {"cell": {"a": 5.973, "c": 7.269}, "sites": [["Ba", "1a", 0, 0, 0], ["Ba", "2d", "1/3", "2/3", 0.3178], ["Tm", "2d", "1/3", "2/3", 0.8308], ["Re", "1b", 0, 0, 0.5], ["O", "3e", 0.5, 0, 0], ["O", "6i", 0.1537, 0.8463, 0.6486]], "relaxed_in": "r²SCAN", "starting_structure": "a guess, made by putting other elements into another crystal's structure, and relaxing or resizing it with learned potentials"}, "ground_state": {"method": "r²SCAN", "program": "our DFT code", "energy_above_hull_meV_per_atom": 0}, "notes_on_the_results": {"notes": ["By their coarse meshes of k-points, the list's energies can be several meV off.", "The magnetic order is undecided, since the lowest states are too close to rank with confidence. One of them has opposed spins and no net moment, and the values are for another.", "No state is clearly lower than this one, of those found from eight collinear starts. The list's distances and energies, per Re, are from rougher runs with fewer k-points, on the structure relaxed from parallel spins. With the full k-points, and relaxed only where that promised a gain, the best other state lies 0.2 meV per Re lower. That is so slight that parallel spins are shown by convention. The list leaves out further states, from +14.6 up.", "The Re ions lie on a symmetry axis and, by a rough count from the net moment, may have their d level partly filled. Uniform strains that split it led to no clearly lower state, but no run started from a Jahn–Teller distortion that alternates from ion to ion. So r²SCAN could have missed a gap that needs such a distortion, or an order of the orbitals or charges.", "It is a half-metal, with its gap in the minority spin."]}}